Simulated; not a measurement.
{"series": "Paramagnetic pairs with an interstitial H in bulk hexagonal BN, at the charge -1", "what_changes": "its partner (a small v is a vacancy)", "about": "These values are gathered from the members' own records, and the series may have further members that aren't given here. A pair of members is compared in the methods that have both. The methods disagree on it if two put it in opposite orders, each by more than any stated margin, and it's otherwise too close to tell if one is within that margin. Signs are counted likewise. A percentage is null where the mean size is within the margin. Agreement between methods doesn't show that they're right.", "quantities": [{"quantity": "the principal hyperfine coupling of ¹¹B, for the shell and along the axis where it's largest in HSE06, in MHz", "methods_and_checks": ["These are calculated by DFT in VASP, in HSE06, a dielectric-dependent PBE0, r²SCAN and PBEsol, all at HSE06's static structure, with no spin–orbit coupling. Even in the hybrids, a small isotropic part can be off by tens of per cent or more for that reason, as each record's tests on radicals show. Each cell has one k-point. For the same spin density a coupling goes as 1/S. Against measured couplings, HSE06's median error in size was 7% for nuclei other than transition-metal guests' own, which passed our check, and 39% for those, which missed it: d³ and d⁵ ions were too small, and the d⁷ and d⁸ ions of Co, Ni and Cu too large."], "members": [{"member": "Be_B, S = 1/2", "note": "never the lowest charge", "HSE06": 35.0, "DD-PBE0": 35.3, "r²SCAN": 43.9, "PBEsol": 36.7}, {"member": "C_N, S = 1/2", "note": "never the lowest charge", "HSE06": 114.0, "DD-PBE0": 116.0, "r²SCAN": 137.0, "PBEsol": 93.2}, {"member": "H_i, S = 1/2", "note": "never the lowest charge", "HSE06": 83.8, "DD-PBE0": 84.5, "r²SCAN": 99.8, "PBEsol": 73.8}, {"member": "Mg_B, S = 1/2", "note": "never the lowest charge", "HSE06": 130.0, "DD-PBE0": 130.0, "r²SCAN": 158.0, "PBEsol": 109.0}, {"member": "v_B, S = 1/2", "HSE06": 19.0, "DD-PBE0": 19.0, "r²SCAN": 15.7, "PBEsol": 19.8}, {"member": "v_N, S = 1/2", "HSE06": 55.2, "DD-PBE0": 55.6, "r²SCAN": 79.4, "PBEsol": 50.6}], "agreement": {"margin": 1.0, "all methods": {"on_each_member's_sign": {"agree": 6, "disagree": 0}, "on_each_pair's_order": {"agree": 15, "disagree": 0}}, "DD-PBE0 against HSE06": {"on_each_member's_sign": {"agree": 6, "disagree": 0}, "on_each_pair's_order": {"agree": 15, "disagree": 0}, "mean_difference": 0.567, "mean_absolute_difference_as_percent_of_the_mean_size": 0.8, "mean_absolute_difference_in_changes_between_members_as_percent_of_their_mean_size": 1.5}, "r²SCAN against HSE06": {"on_each_member's_sign": {"agree": 6, "disagree": 0}, "on_each_pair's_order": {"agree": 15, "disagree": 0}, "mean_difference": 16.1, "mean_absolute_difference_as_percent_of_the_mean_size": 23.7, "mean_absolute_difference_in_changes_between_members_as_percent_of_their_mean_size": 25.5}, "PBEsol against HSE06": {"on_each_member's_sign": {"agree": 6, "disagree": 0}, "on_each_pair's_order": {"agree": 15, "disagree": 0}, "mean_difference": -8.98, "mean_absolute_difference_as_percent_of_the_mean_size": 13.5, "mean_absolute_difference_in_changes_between_members_as_percent_of_their_mean_size": 22.4}}}, {"quantity": "the principal hyperfine coupling of ¹⁴N, for the shell and along the axis where it's largest in HSE06, in MHz", "methods_and_checks": ["These are calculated by DFT in VASP, in HSE06, a dielectric-dependent PBE0, r²SCAN and PBEsol, all at HSE06's static structure, with no spin–orbit coupling. Even in the hybrids, a small isotropic part can be off by tens of per cent or more for that reason, as each record's tests on radicals show. Each cell has one k-point. For the same spin density a coupling goes as 1/S. Against measured couplings, HSE06's median error in size was 7% for nuclei other than transition-metal guests' own, which passed our check, and 39% for those, which missed it: d³ and d⁵ ions were too small, and the d⁷ and d⁸ ions of Co, Ni and Cu too large."], "members": [{"member": "Be_B, S = 1/2", "note": "never the lowest charge", "HSE06": 53.9, "DD-PBE0": 54.3, "r²SCAN": 60.2, "PBEsol": 45.9}, {"member": "C_N, S = 1/2", "note": "never the lowest charge", "HSE06": 5.44, "DD-PBE0": 5.5, "r²SCAN": 6.63, "PBEsol": 4.35}, {"member": "H_i, S = 1/2", "note": "never the lowest charge", "HSE06": 10.3, "DD-PBE0": 10.4, "r²SCAN": 12.1, "PBEsol": 8.6}, {"member": "Mg_B, S = 1/2", "note": "never the lowest charge", "HSE06": 23.5, "DD-PBE0": 23.7, "r²SCAN": 25.5, "PBEsol": 20.8}, {"member": "v_B, S = 1/2", "HSE06": 126.0, "DD-PBE0": 127.0, "r²SCAN": 129.0, "PBEsol": 108.0}, {"member": "v_N, S = 1/2", "HSE06": -3.39, "DD-PBE0": -3.43, "r²SCAN": -2.05, "PBEsol": -3.18}], "agreement": {"margin": 1.0, "all methods": {"on_each_member's_sign": {"agree": 6, "disagree": 0}, "on_each_pair's_order": {"agree": 15, "disagree": 0}}, "DD-PBE0 against HSE06": {"on_each_member's_sign": {"agree": 6, "disagree": 0}, "on_each_pair's_order": {"agree": 15, "disagree": 0}, "mean_difference": 0.287, "mean_absolute_difference_as_percent_of_the_mean_size": 0.8, "mean_absolute_difference_in_changes_between_members_as_percent_of_their_mean_size": 0.8}, "r²SCAN against HSE06": {"on_each_member's_sign": {"agree": 6, "disagree": 0}, "on_each_pair's_order": {"agree": 15, "disagree": 0}, "mean_difference": 2.61, "mean_absolute_difference_as_percent_of_the_mean_size": 7.0, "mean_absolute_difference_in_changes_between_members_as_percent_of_their_mean_size": 3.8}, "PBEsol against HSE06": {"on_each_member's_sign": {"agree": 6, "disagree": 0}, "on_each_pair's_order": {"agree": 15, "disagree": 0}, "mean_difference": -5.21, "mean_absolute_difference_as_percent_of_the_mean_size": 14.2, "mean_absolute_difference_in_changes_between_members_as_percent_of_their_mean_size": 14.0}}}]}